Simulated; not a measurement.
{"formula": "HfSnTe3", "space_group": "Pnma", "property": "Bader charges", "method": {"name": "r²SCAN+rVV10, with Bader's analysis of the density", "program": "our DFT code", "known_error": "In our tests on over 100 crystals, our DFT code's and VASP's mean charges of an element differed by 0.01 e in the median, and by about 0.3 e at most, in perchlorates, where our DFT code's match a calculation with all the electrons."}, "notes": ["Sites are numbered by element in the order of the structure's list, and are given only where an element's atoms differ by 0.05 e or more.", "A Bader charge is not an oxidation state: in a salt it's usually smaller, and in an alloy it also counts how the atoms share the space.", "Our own script averages the atoms' charges, and gives any maximum of the density on a bond between two like atoms of a non-metal or metalloid to those atoms.", "The values leave out spin–orbit coupling.", "The remaining notes are on the crystal's structure and ground state.", "The ground state's band edges weren't searched for again with spin–orbit coupling, so its gap with that may be too wide. The ground state's two gaps alone don't show whether spin–orbit coupling has inverted the bands.", "With spin–orbit coupling a gap in r²SCAN+rVV10 is usually too narrow, unless the bands are inverted, so it needn't be nearer the real one than the gap without."], "caution": "The crystal's structure or ground state is in some doubt; see the notes after the results.", "structure": {"cell": {"a": 10.365, "b": 4.081, "c": 15.514}, "sites": [["Hf", "4c", 0.1568, 0.25, 0.0483], ["Sn", "4c", 0.0562, 0.25, 0.6613], ["Te", "4c", 0.0173, 0.25, 0.8877], ["Te", "4c", 0.1706, 0.25, 0.4841], ["Te", "4c", 0.2624, 0.25, 0.2197]], "relaxed_in": "r²SCAN+rVV10", "starting_structure": "a guess, made by putting other elements into another crystal's structure, and relaxing or resizing it with learned potentials"}, "values": {"mean_charges_e": {"Hf": 1.84, "Sn": 0.68, "Te": -0.84}, "charges_of_unlike_sites_e": {"Te1": -0.96, "Te2": -0.86, "Te3": -0.7}, "mean_basin_volumes_Å3": {"Hf": 15.0, "Sn": 29.5, "Te": 39.8}}, "ground_state": {"method": "r²SCAN+rVV10", "program": "our DFT code", "energy_above_hull_meV_per_atom": 21, "magnetic_order": "none"}, "notes_on_the_results": {"notes": ["The remaining notes are on the crystal's structure and ground state.", "In r²SCAN+rVV10, a gap as narrow as this crystal's is often half the real one, or less."]}, "run_times": {"this_property": ["Our DFT code, r²SCAN+rVV10 single point with Bader charges (20 atoms, 60 k-points): 42 s on 16 vCPUs (AMD EPYC)."]}}